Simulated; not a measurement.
{"title": "Ordered monolayers of R–Si(OH)₃ (R = phenyl) on β-Si₃N₄(0001) with 6.0 OH and 6.0 NH per nm²", "method": "Plane-wave PAW DFT in VASP 6.6.1, at 0 K with no vibrations. rev-vdW-DF2 relaxed the structures, and r²SCAN+rVV10, optB88-vdW and BEEF-vdW are single points on those. The three vdW-DFs use VASP's recommended PAW datasets at 500 eV, and r²SCAN+rVV10 harder ones at 600 eV. The single points have real-space projectors, a dipole correction and on a metal a finer mesh of k-points than the relaxations. Smearing is Gaussian, of 0.15 eV on a metal and otherwise 0.03, and energies are extrapolated to none. At each density, rigid molecules with extended chains were packed from random starts, the learned potential PET-MAD-S with D3 relaxed and varied the best of those, and DFT relaxed the lowest few. The free molecule is the lowest of up to four conformers, with its chain extended.", "known_errors": "This kind of calculation missed our marks against measured monolayers, each of which was compared at its measured density, or else at the one with the lowest energy per molecule. For 33 layers the change of work function was off by 0.5 to 0.6 eV (69 to 87%, by the functional), mostly too negative, which is about as poor as guessing one value. Only 8 of those were measured from a clean face, and there rev-vdW-DF2 was off by 0.4 eV (56%). The tilts of 22 were off by 23° (109%), mostly too large. The thicknesses of 13 were off by 18%, and the densities of 18 by 19%, both mostly too small. The energies are unchecked. A second, harder search of 55 random layers found a packing over 0.1 eV lower for 3 of them, by up to 0.3 eV (16%). It moved their changes of work function, which depend strongly on the packing, by about 0.14 eV (12%) on average, and by up to 1.6 eV. Finer k-points moved 16 layers' energies by at most 0.02 eV (0.3% on average). The layer is a perfect crystal with at most three molecules in its cell, on a flat face. So small a cell can space the heads unevenly, which overstates a layer's crowding. A real layer has disordered chains, domains and pinholes, and may rebuild the face, as thiolates do on Cu, Ag and Au by binding adatoms. The search started from the stated form of the head, with acidic protons free to move, so another form may be lower. No barrier to forming the layer, or to its falling apart, was calculated. The energies leave out the entropy that a gas loses on binding, and any solvent, so they don't by themselves say which density forms. Its silanols aren't condensed with each other, as a real silane layer's partly are.", "face": {"name": "β-Si₃N₄(0001) with 6.0 OH and 6.0 NH per nm²", "made": "The slab was cut from the bulk crystal, with five atomic planes. Its lowest layers are held at the bulk's places, and their cut bonds are capped with H. Its top was annealed with the learned potential PET-MAD-S 1.6, and r²SCAN+rVV10 then chose among several forms. It keeps the lattice constants of r²SCAN+rVV10, and was relaxed again in each layer's own cell.", "caveat": "The crystal's own narrow channels run straight through the slab, to its held back. Its lowest empty level lies at its back.", "known_error": "The values are for the face as it was prepared, unless a doubt says otherwise."}, "molecule": {"formula": "C₆H₈O₃Si", "smiles": "O[Si](O)(O)c1ccccc1", "R": "phenyl"}, "equation": "O–H* + R–Si(OH)₃ → O–Si(OH)₂R* + H₂O", "notation": "* marks what is on the face, and a negative energy is downhill from the clean face and the gas. A tilt is from the face's normal, and the thickness runs from the clean face's highest atom to each molecule's highest, both other than H, and is averaged over the cell's molecules. The change of work function is that of the vacuum level over the face, against that under the slab. It leaves out band bending.", "layers": [{"molecules_per_nm²": 4.0, "area_per_molecule_Å²": 25.0, "molecules_in_the_cell": 2, "k_points": "3×3", "energy_per_area_in_rev-vdW-DF2_eV_per_nm²": -3.1, "tilt_of_each_tail_degrees": [12, 42], "thickness_Å": 5.5, "each_molecule's_bonds_to_the_face_Å": ["Si–O 1.62", "Si–O 1.62"], "packings_relaxed_with_the_potential": 80, "DFT's_other_packings_above_it_eV_per_molecule": [0.01, 0.06]}, {"molecules_per_nm²": 2.0, "area_per_molecule_Å²": 50.0, "molecules_in_the_cell": 1, "k_points": "3×3", "energy_per_area_in_rev-vdW-DF2_eV_per_nm²": -1.9, "tilt_of_each_tail_degrees": [59], "thickness_Å": 4.0, "each_molecule's_bonds_to_the_face_Å": ["Si–O 1.63"], "packings_relaxed_with_the_potential": 80, "DFT's_other_packings_above_it_eV_per_molecule": [0.01, 0.05]}], "between_the_densities": {"molecules_per_nm²_with_the_lowest_energy_per_molecule": {"rev-vdW-DF2": 2.0, "r²SCAN+rVV10": 2.0, "optB88-vdW": 2.0, "BEEF-vdW": 2.0}, "one_density_is_within_0.05_eV_of_the_lowest_in_every_method": true, "note": "An added molecule's energy is a small difference between two layers, which magnifies their errors several times."}, "structure_of_one_layer": {"molecules_per_nm²": 4.0, "cell_Å": [[6.579, 3.798, 0.0], [-6.579, 3.798, 0.0], [0.0, 0.0, 36.0]], "atoms_Å": ["Si 1.52 2.21 2.20 held", "H 1.97 1.46 1.00 held", "Si 3.91 4.01 2.20 held", "H 4.33 4.77 1.00 held", "Si 1.15 5.18 2.20 held", "H 0.28 5.16 1.00 held", "N 2.19 3.80 2.20 held", "N -0.20 2.39 2.20 held", "H -0.66 2.73 1.36 held", "N -1.97 6.22 2.20 held", "H -2.03 5.66 1.36 held", "N -4.41 2.78 2.20 held", "H -3.89 3.00 1.36 held", "Si -1.52 5.39 3.65 held", "Si -3.91 3.59 3.65 held", "Si -1.15 2.42 3.65 held", "N -2.19 3.80 3.65 held", "N 0.20 5.20 3.65 held", "N 1.97 1.37 3.65 held", "N 4.41 4.82 3.65 held", "Si 1.51 2.20 5.11", "Si 3.91 4.01 5.12", "Si 1.16 5.18 5.11", "N 2.19 3.80 5.13", "N -0.22 2.38 5.11", "N -1.96 6.21 5.12", "N -4.39 2.78 5.10", "Si -1.50 5.40 6.60", "Si -3.90 3.59 6.56", "Si -1.16 2.40 6.59", "N -2.18 3.80 6.68", "N 0.22 5.21 6.58", "N 1.97 1.37 6.56", "N 4.39 4.80 6.60", "Si 1.53 2.18 8.03", "Si 3.88 4.01 8.06", "Si 1.17 5.15 8.03", "N 2.18 3.76 8.14", "N -0.16 2.37 7.98", "H -0.57 2.81 8.81", "N -1.95 6.27 8.02", "H -2.15 5.66 8.82", "N -4.37 2.69 7.94", "H -3.70 2.78 8.70", "O 1.99 1.37 9.37", "O 4.19 4.82 9.49", "O 0.36 5.21 9.48", "H -0.22 6.00 9.61", "Si -1.51 1.14 10.85", "O -0.94 2.70 10.76", "O -0.35 -0.03 10.70", "C -2.15 0.93 12.59", "C -2.50 2.03 13.38", "C -2.77 1.89 14.75", "C -2.68 0.63 15.35", "C -2.32 -0.48 14.58", "C -2.06 -0.33 13.22", "H -0.14 2.92 11.29", "H 0.04 -0.32 11.54", "H -2.54 3.03 12.94", "H -3.04 2.77 15.34", "H -2.89 0.52 16.42", "H -2.26 -1.47 15.05", "H -1.81 -1.22 12.63", "Si -4.01 4.65 10.79", "O -2.39 4.93 10.82", "O -4.24 3.03 11.04", "C -4.77 5.62 12.20", "C -5.17 5.01 13.39", "C -5.74 5.75 14.43", "C -5.91 7.13 14.29", "C -5.50 7.77 13.11", "C -4.93 7.02 12.08", "H -1.80 4.13 10.75", "H -4.88 2.52 10.48", "H -5.05 3.93 13.52", "H -6.07 5.25 15.34", "H -6.36 7.71 15.09", "H -5.61 8.85 13.00", "H -4.62 7.53 11.16"]}, "run_times": ["rev-vdW-DF2 relaxation of a molecule in VASP, with the learned potential PET-MAD-S choosing the steps, 2 runs (18 atoms): 277 to 341 s each on 32 vCPUs (AMD EPYC).", "single points of a molecule in VASP, in rev-vdW-DF2, optB88-vdW, BEEF-vdW (18 atoms): 422 s on 32 vCPUs (AMD EPYC).", "single points of a molecule in VASP, in r²SCAN+rVV10 (18 atoms): 349 s on 32 vCPUs (Intel Xeon).", "rev-vdW-DF2 relaxation of a molecule in VASP, with the learned potential PET-MAD-S choosing the steps (3 atoms): 206 s on 8 vCPUs (AMD EPYC).", "single points of a molecule in VASP, in rev-vdW-DF2, optB88-vdW, BEEF-vdW (3 atoms): 410 s on 8 vCPUs (AMD EPYC).", "single points of a molecule in VASP, in r²SCAN+rVV10 (3 atoms): 295 s on 8 vCPUs (AMD EPYC).", "search over packings with the learned potential PET-MAD-S and D3 (80 atoms): 470 s on 32 vCPUs (Intel Xeon).", "rev-vdW-DF2 relaxation in VASP, with the learned potential PET-MAD-S choosing the steps, 6 runs (65 to 80 atoms): 256 to 409 s each on 32 vCPUs (AMD EPYC, Intel Xeon).", "rev-vdW-DF2 relaxation in VASP, with the learned potential PET-MAD-S choosing the steps, 3 runs (50 atoms): 365 to 661 s each on 16 vCPUs (AMD EPYC, Intel Xeon).", "single points in VASP, in rev-vdW-DF2, optB88-vdW, BEEF-vdW, 2 runs (65 to 80 atoms): 163 to 323 s each on 32 vCPUs (AMD EPYC).", "single points in VASP, in r²SCAN+rVV10, 3 runs (50 to 80 atoms): 474 to 904 s each on 32 vCPUs (AMD EPYC, Intel Xeon).", "single points in VASP, in rev-vdW-DF2, with spin, 2 runs (65 to 80 atoms): 354 to 417 s each on 32 vCPUs (AMD EPYC).", "single points in VASP, in rev-vdW-DF2, optB88-vdW, BEEF-vdW (50 atoms): 717 s on 16 vCPUs (AMD EPYC).", "search over packings with the learned potential PET-MAD-S and D3 (65 atoms): 598 s on 16 vCPUs (AMD EPYC)."]}